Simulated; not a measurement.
{"series": "Solutes and the host's own atoms diffusing along the coincidence interface of Cu(111) with N-terminated WC-type TaN(0001)", "what_changes": "the moving element", "about": "These values are gathered from the members' own records, and the series may have further members that aren't given here. A pair of members is compared in the methods that have both. The methods disagree on it if two put it in opposite orders, each by more than any stated margin, and it's otherwise too close to tell if one is within that margin. Signs are counted likewise. A percentage is null where the mean size is within the margin. Agreement between methods doesn't show that they're right.", "quantities": [{"quantity": "activation energy in the easiest direction, in eV"}, {"quantity": "segregation energy of the lowest state, in eV (negative where it's bound)", "methods_and_checks": [{"for": ["H", "Li", "Be", "B", "C", "N", "O", "F", "Na", "Mg", "Al", "Si", "P", "S", "Cl", "Ar", "Ca", "Sc", "Ti", "V", "Ni", "Zn", "Ga", "Ge", "As", "Se", "Br", "Y", "Zr", "Nb", "Mo", "Ru", "Rh", "Pd", "Ag", "In", "Sn", "Sb", "Te", "Hf", "Ta", "W", "Re", "Ir", "Pt", "Au", "Pb", "Bi"], "about": "r²SCAN forms and saddles in the DFT code, from a learned potential's search, with the other methods as single points on those structures, scaled to their own lattices. They're at 0 K, with one defect in a small periodic cell. Each activation energy counts from the lowest state in its own cell, so an interface that binds the mover can have a higher one than the crystal and still carry more. H, B, C, N and O were made to travel only as interstitials. Guests weren't tried inside the liner or cap. This sort missed its lab check, of activation energies along wires' interfaces. Differences between liners or caps were off by 0.39 eV, or 128% of their measured size. Real liners and caps are often amorphous, and ours are crystals."}, {"for": ["Cr", "Mn", "Fe", "Co"], "about": "r²SCAN forms and saddles in the DFT code, from a learned potential's search, with the other methods as single points on those structures, scaled to their own lattices. They're at 0 K, with one defect in a small periodic cell. Each activation energy counts from the lowest state in its own cell, so an interface that binds the mover can have a higher one than the crystal and still carry more. H, B, C, N and O were made to travel only as interstitials. Guests weren't tried inside the liner or cap. This sort missed its lab check, of activation energies along wires' interfaces. Differences between liners or caps were off by 0.39 eV, or 128% of their measured size. Real liners and caps are often amorphous, and ours are crystals."}], "agreement": {"margin": 0.05, "PBEsol against r²SCAN": {"on_each_pair's_order": {"agree": 1149, "disagree": 12, "too_close_to_tell": 165}, "mean_difference": 0.0269, "mean_absolute_difference_as_percent_of_the_mean_size": 8.3}, "RPBE against r²SCAN": {"on_each_pair's_order": {"agree": 1134, "disagree": 18, "too_close_to_tell": 174}, "mean_difference": -0.0483, "mean_absolute_difference_as_percent_of_the_mean_size": 9.6}}}, {"quantity": "activation energy in the easiest direction less the perfect crystal's, in eV"}, {"quantity": "activation energy of that mover's dilute flux in the easiest direction less the perfect crystal's, in eV (with the segregation energy counted)"}]}